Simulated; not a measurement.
{"formula": "Ba2Cu2GaF12", "space_group": "P-1", "property": "magnetic ground state among collinear orders", "method": {"name": "r²SCAN", "program": "dft", "known_error": "On insulators without a U in our tests, it told rightly whether a magnet has a net moment or is an antiferromagnet in 124 of 135, missed measured ordered moments by 0.4 μB on average, and gave an order to 9 of 22 that really have none. Its competing phases and elements may have used one too. Put on one zero, their energies agreed within 0.13 meV per atom in nine of ten, but about one magnetic run in fifty ended in another state."}, "notes": ["The moments are spins alone, and a site's is that within a sphere whose radius is about 0.4 of its atom's shortest bond.", "A label such as F2 counts that element's sites, in the structure's order."], "caution": "Some of these results are doubtful; see the notes after them.", "structure": {"cell": {"a": 5.27, "b": 6.861, "c": 7.363, "alpha": 64.51, "beta": 70.33, "gamma": 73.81}, "sites": [["Ba", "2i", 0.2064, 0.2944, 0.2664], ["Cu", "2i", 0.4441, 0.7251, 0.3316], ["Ga", "1a", 0, 0, 0], ["F", "2i", 0.0422, 0.7208, 1.0042], ["F", "2i", 0.0947, 0.8893, 0.2606], ["F", "2i", 0.2556, 0.4681, 0.5407], ["F", "2i", 0.3271, 0.847, 0.5347], ["F", "2i", 0.3734, 1.0173, 0.8513], ["F", "2i", 0.4696, 0.4041, 0.8611]], "relaxed_in": "r²SCAN", "starting_structure": "a guess, made by putting other elements into another crystal's structure, and relaxing or resizing it with learned potentials"}, "values": {"magnetic_order": "antiferromagnetic", "kind_of_order_is_decided_in_this_method": false, "net_moment_μB_per_formula_unit": 0.0, "site_moments_μB": {"Cu": [1.02, -1.02], "F2": [0.06, -0.06], "F3": [0.14, -0.14], "F4": [0.11, -0.11], "F5": [0.06, -0.06], "F6": [0.09, -0.09]}, "list_of_orders": [{"order": "the ground state's order (spins opposed in none of the Cu–Cu pairs at 3.07 Å, none at 4.68 Å, none at 5.27 Å, all at 5.57 Å and none at 5.59 Å)", "energy_meV_per_magnetic_atom": -0.6}, {"order": "spins opposed in none of the Cu–Cu pairs at 3.07 Å, all at 4.68 Å, none at 5.27 Å, all at 5.57 Å and none at 5.59 Å", "energy_meV_per_magnetic_atom": -0.2}, {"order": "spins opposed in none of the Cu–Cu pairs at 3.07 Å, all at 4.68 Å, all at 5.27 Å, none at 5.57 Å and all at 5.59 Å", "energy_meV_per_magnetic_atom": -0.2}, {"order": "spins opposed in none of the Cu–Cu pairs at 3.07 Å, all at 4.68 Å, none at 5.27 Å, none at 5.57 Å and none at 5.59 Å", "energy_meV_per_magnetic_atom": -0.2}, {"order": "parallel spins", "energy_meV_per_magnetic_atom": 0}, {"order": "spins opposed in all of the Cu–Cu pairs at 3.07 Å, all at 4.68 Å, none at 5.27 Å, all at 5.57 Å and all at 5.59 Å", "energy_meV_per_magnetic_atom": 61}]}, "ground_state": {"method": "r²SCAN", "program": "dft", "energy_above_hull_meV_per_atom": 0}, "notes_on_the_results": {"notes": ["By their coarse meshes of k-points, the list's energies can be several meV off.", "The magnetic order is undecided, since the lowest states are too close to rank with confidence. One of them has a net moment of 3.0 μB per formula unit, and the values are for another. Spins are parallel out to 5.27 Å, and opposed in all of the Cu–Cu pairs at 5.57 Å and in none at 5.59 Å.", "This is the lowest state found from 23 collinear starts. The list's distances and energies, per Cu, are from rougher runs with fewer k-points, on the structure relaxed from parallel spins. With the full k-points, and relaxed only where that promised a gain, this state lies 0.6 meV per Cu below parallel spins. Relaxing this order promised next to no gain, so its structure is the one to which the parallel start relaxed. The list leaves out further states, from 0.0 up.", "Without a U, the gap in r²SCAN of a compound with moments on an open d shell can be several times too narrow."]}}